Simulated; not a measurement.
{"formula": "Sc3AsSe2", "space_group": "C2/m", "property": "orbital make-up of the electronic states", "method": {"name": "r²SCAN, with Löwdin's projections of the states", "program": "our DFT code", "known_error": "In our tests on 61 crystals, our DFT code and VASP agreed within 0.05 eV on a centre and 1 point on a share nine times in ten, but another choice of orbitals often changes a share by 10 to 60% of itself, and typically moves a centre by 0.1 eV, or by 0.3 for an early metal's d and 0.7 for a metal's p."}, "notes": ["Our DFT code projects the states on free atoms' orbitals, made orthogonal by Löwdin's method, and our own script averages over energy, so counts and shares are approximate.", "A shell's centre is the mean energy of the middle 80% of its filled states, over all its element's atoms, and its marks are the means around their 10% and 90% points. Its count includes its share of the bonds, so a formally empty shell has one too.", "Energies are from the Fermi level, and states are counted down to −17 eV. A shell may have gaps between its marks, so its centre is a mean and needn't be a level. Weight in a distant band can pull a mark far out, and the centre too.", "Densities of states are of both spins, and are converged to about 5%, except beside narrow peaks and in dips. Those at the Fermi level are averaged over about 0.1 eV, so beside a steep edge they take in its tail.", "The rest of the states lies in shells that aren't named, such as most elements' outer s, or in no orbital, as between the atoms. Most metals' empty p shells aren't projected on, so their neighbours' counts and shares take in part of that weight.", "The d shell of Sc is wide enough to take in part of the neighbours' states, so its weight in the filled states and at the Fermi level can be too high.", "These states are calculated without spin–orbit coupling, which would split Se 4p."], "values": {"filled_shells": {"Sc 3d": {"electrons_per_atom": 1.9, "centre_eV": -3.28, "lower_mark_eV": null, "upper_mark_eV": -0.3}, "As 4s": {"electrons_per_atom": 1.6, "centre_eV": -11.86, "lower_mark_eV": -12.1, "upper_mark_eV": -11.0}, "As 4p": {"electrons_per_atom": 4.1, "centre_eV": -3.66, "lower_mark_eV": -5.6, "upper_mark_eV": -2.8}, "Se 4p": {"electrons_per_atom": 4.8, "centre_eV": -5.03, "lower_mark_eV": -6.3, "upper_mark_eV": -3.6}}, "states_at_the_fermi_level_per_eV_per_atom": 0.49, "mean_states_per_eV_per_atom_in_ranges_from_the_fermi_level": {"−1.5 to 0 eV": 0.22, "−0.3 to 0 eV": 0.44, "0 to 0.3 eV": 0.5, "0 to 1.5 eV": 1.06}, "shares_at_the_fermi_level_percent": {"Sc 3d": 88, "Se 4p": 4, "As 4p": 2, "the rest": 5}, "states_at_the_fermi_level_per_eV_per_atom_of_its_element": {"Sc 3d": 0.87, "As 4s": 0.004, "As 4p": 0.051, "Se 4p": 0.065}}, "structure": {"cell": {"a": 6.689, "b": 11.597, "c": 6.718, "beta": 109.33}, "sites": [["Sc", "4i", 0.2646, 0, 0.762], ["Sc", "8j", 0.249, 0.3286, 0.762], ["As", "4g", 0, 0.333, 0], ["Se", "2a", 0, 0, 0], ["Se", "2d", 0, 0.5, 0.5], ["Se", "4h", 0, 0.1643, 0.5]], "relaxed_in": "r²SCAN", "starting_structure": "a guess, made by putting other elements into another crystal's structure, and relaxing or resizing it with learned potentials"}, "ground_state": {"method": "r²SCAN", "program": "our DFT code", "energy_above_hull_meV_per_atom": 4, "magnetic_order": "none"}, "notes_on_the_results": {"notes": ["Part of Sc 3d lies far down, among the s bands, which pull its lower mark down to −8.6 eV, so that isn't given as a value.", "Within 1.5 eV of the Fermi level the density of states, per eV and atom and averaged over about 0.1 eV, is highest (2.15) at the upper end of that range. Within 1.5 eV of the Fermi level it is lowest (0.027) at the lower end of that range."]}, "run_times": {"this_property": ["Our DFT code, r²SCAN single point with density of states (12 atoms, 294 k-points, 1,584-point k-mesh for the density of states): 56 s on 16 vCPUs (AMD EPYC)."]}}